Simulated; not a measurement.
{"formula": "K5CmMo4O16", "space_group": "P2/m", "property": "orbital make-up of the electronic states", "method": {"name": "r²SCAN, with Löwdin's projections of the states", "program": "our DFT code", "known_error": "In our tests on 61 crystals, our DFT code and VASP agreed within 0.05 eV on a centre and 1 point on a share nine times in ten, but another choice of orbitals often changes a share by 10 to 60% of itself, and typically moves a centre by 0.1 eV, or by 0.3 for an early metal's d and 0.7 for a metal's p."}, "notes": ["Our DFT code projects the states on free atoms' orbitals, made orthogonal by Löwdin's method, and our own script averages over energy, so counts and shares are approximate.", "A shell's centre is the mean energy of the middle 80% of its filled states, over all its element's atoms, and its marks are the means around their 10% and 90% points. Its count includes its share of the bonds, so a formally empty shell has one too.", "What a shell has below the lowest energy that is counted, as in the 2s bands of N, O and F, is left out, so its count can be short.", "Energies are from the valence-band top, and states are counted down to −12 eV, or −17 for K 3p. A shell may have gaps between its marks, so its centre is a mean and needn't be a level. Weight in a distant band can pull a mark far out, and the centre too.", "In reality the 5f states of Cm are much changed by spin–orbit coupling and by correlation, which are left out, so their figures are only a rough guide.", "The shares of the highest filled and the lowest empty state are means over any states that are degenerate with them. Those within 0.3 eV can differ, since a flatter band nearby can outweigh that state.", "The rest of the states lies in shells that aren't named, such as most elements' outer s, or in no orbital, as between the atoms. Most metals' empty p shells aren't projected on, so their neighbours' counts and shares take in part of that weight.", "The d shell of Cm is wide enough to take in part of the neighbours' states, so its weight in the filled states can be too high.", "The remaining notes are on the crystal's structure and ground state.", "Nearly all the compounds of Cm from which the hull is built are copies of like elements' compounds, so a missing competing phase is likelier than usual.", "In a wide-gap oxide of Ti, V, Nb, Ta, Mo or W, the gap in r²SCAN is typically 0 to 15% below the measured edge of absorption, by our tests.", "With spin–orbit coupling a gap in r²SCAN is usually too narrow, so it needn't be nearer the real one than the gap without.", "r²SCAN can choose the wrong magnetic order, or give one to a crystal that really has none."], "caution": "The crystal's structure or ground state is in some doubt; see the notes after the results.", "values": {"filled_shells": {"K 3p": {"electrons_per_atom": 6.0, "centre_eV": -11.56, "lower_mark_eV": -11.8, "upper_mark_eV": -11.2}, "Cm 6d": {"electrons_per_atom": 1.1, "centre_eV": -3.33, "lower_mark_eV": -4.7, "upper_mark_eV": -1.6}, "Cm 5f": {"electrons_per_atom": 7.1, "centre_eV": -0.75, "lower_mark_eV": -2.2, "upper_mark_eV": -0.1}, "Mo 4d": {"electrons_per_atom": 3.4, "centre_eV": -4.02, "lower_mark_eV": -4.7, "upper_mark_eV": -3.3}, "O 2p": {"electrons_per_atom": 4.8, "centre_eV": -2.33, "lower_mark_eV": -4.3, "upper_mark_eV": -0.9}}, "shares_within_0.3_eV_of_the_valence_band_top_percent": {"Cm 5f": 65, "O 2p": 31, "Mo 4d": 1, "the rest": 2}, "shares_within_0.3_eV_of_the_conduction_band_bottom_percent": {"Mo 4d": 52, "O 2p": 31, "Cm 5f": 6, "Cm 6d": 4, "the rest": 7}, "shares_of_the_highest_filled_state_percent": {"Cm 5f": 62, "O 2p": 34, "Mo 4d": 1, "the rest": 3}, "shares_of_the_lowest_empty_state_percent": {"Mo 4d": 52, "O 2p": 29, "Cm 6d": 11, "the rest": 7}, "other_spins_edge_below_the_valence_band_top_eV": 0.6, "other_spins_edge_above_the_conduction_band_bottom_eV": 0.08, "top_and_bottom_have_opposite_spins": false}, "structure": {"cell": {"a": 7.794, "b": 6.08, "c": 9.595, "beta": 106.03}, "sites": [["K", "1a", 0, 0, 0], ["K", "2m", 0.4197, 0, 0.8134], ["K", "2n", 0.1525, 0.5, 0.7107], ["Cm", "1h", 0.5, 0.5, 0.5], ["Mo", "2m", 0.1886, 0, 0.4073], ["Mo", "2n", 0.2844, 0.5, 0.0937], ["O", "2m", 0.0451, 0, 0.6592], ["O", "2m", 0.2748, 0, 0.2594], ["O", "2n", 0.0961, 0.5, 0.159], ["O", "2n", 0.4792, 0.5, 0.251], ["O", "4o", 0.2758, 0.2444, 0.5086], ["O", "4o", 0.2868, 0.2674, 0.9854]], "relaxed_in": "r²SCAN", "starting_structure": "a guess, made by putting other elements into another crystal's structure, with its cell estimated from like compounds, by learned potentials and a fit to DFT's volumes"}, "ground_state": {"method": "r²SCAN", "program": "our DFT code", "energy_above_hull_meV_per_atom": 4, "magnetic_order": "ferromagnetic", "kind_of_order_is_decided_in_this_method": false}, "notes_on_the_results": {"notes": ["The highest energy at which K 3p holds most of the states is −11.07 eV, and the next band begins 5.95 eV above that.", "The remaining notes are on the crystal's structure and ground state.", "The magnetic order is undecided, since the lowest states are too close to rank with confidence.", "The gap depends on the order: in r²SCAN and on the same k-points, another state, with opposed spins and no net moment, has a gap that is 0.07 eV wider."]}, "run_times": {"this_property": ["Our DFT code, r²SCAN single point with density of states (26 atoms, 48 k-points, 432-point k-mesh for the density of states, spin-polarised): 71 s on 16 vCPUs (AMD EPYC)."]}}